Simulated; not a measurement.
{"formula": "BaSrTi2O6", "space_group": "Fm-3m", "property": "cell", "units": {"volume": "Å³ per atom", "a": "Å"}, "notes": ["A calculated cell leaves out zero-point and thermal expansion, unless its method names them.", "The real crystal has Ba and Sr at random. This is an ordered cubic model of it, in which they alternate.", "A method without structure_from relaxed the crystal itself. Its time sums all of its runs on this crystal, with any search of magnetic orders. A method with structure_from starts from that ground state, whose runs its time leaves out, and so does one with relaxed_again_from, which then relaxes the crystal by its own method. Runs on elements and free atoms, which many crystals share, are mostly left out too. Machines differ, so like runs' times can differ severalfold. K-points are counted before symmetry."], "calculated": {"the local density approximation": [{"method": "LDA", "program": "our DFT code", "values": {"volume": 11.83, "a": 7.793}, "vCPU_hours": 0.044, "longest_run": "Our DFT code, LDA relaxation (10 atoms, 4×4×4 k-mesh, 5 steps): 6 s on 4 vCPUs (Intel Xeon)"}], "GGAs": [{"method": "AM05", "program": "VASP 6.6.1", "values": {"volume": 12.21, "a": 7.876}}, {"method": "BLYP", "program": "our DFT code", "values": {"volume": 12.99, "a": 8.04}, "vCPU_hours": 0.044, "longest_run": "Our DFT code, BLYP single point (10 atoms, 7×7×7 k-mesh): 6 s on 4 vCPUs (Intel Xeon)"}, {"method": "PBE", "program": "VASP 6.6.1", "values": {"volume": 12.6, "a": 7.957}}, {"method": "PBE", "program": "our DFT code", "values": {"volume": 12.61, "a": 7.959}, "vCPU_hours": 0.044, "longest_run": "Our DFT code, PBE relaxation (10 atoms, 4×4×4 k-mesh, 5 steps): 6 s on 4 vCPUs (Intel Xeon)"}, {"method": "PBEsol", "program": "our DFT code", "values": {"volume": 12.16, "a": 7.865}, "vCPU_hours": 0.046, "longest_run": "Our DFT code, PBEsol single point (10 atoms, 4×4×4 k-mesh, spin-polarised): 6 s on 4 vCPUs (Intel Xeon)"}, {"method": "PBEsol", "program": "VASP 6.6.1", "values": {"volume": 12.17, "a": 7.867}}, {"method": "revPBE", "program": "our DFT code", "values": {"volume": 12.85, "a": 8.011}, "vCPU_hours": 0.047, "longest_run": "Our DFT code, revPBE single point with band energies (10 atoms, 4×4×4 k-mesh, bands at 32 k-points): 7 s on 4 vCPUs (Intel Xeon)"}, {"method": "RPBE", "program": "our DFT code", "values": {"volume": 12.95, "a": 8.03}, "vCPU_hours": 0.049, "longest_run": "Our DFT code, RPBE single point with band energies (10 atoms, 4×4×4 k-mesh, bands at 32 k-points): 8 s on 4 vCPUs (Intel Xeon)"}], "GGAs with dispersion forces": [{"method": "BEEF-vdW", "program": "VASP 6.6.1", "values": {"volume": 12.74, "a": 7.987}}, {"method": "optB86b-vdW", "program": "VASP 6.6.1", "values": {"volume": 12.36, "a": 7.907}}, {"method": "optB88-vdW", "program": "VASP 6.6.1", "values": {"volume": 12.47, "a": 7.931}}, {"method": "PBE+D3", "program": "our DFT code", "values": {"volume": 12.35, "a": 7.906}, "vCPU_hours": 0.047, "longest_run": "Our DFT code, PBE+D3 single point (10 atoms, 7×7×7 k-mesh): 6 s on 4 vCPUs (Intel Xeon)"}, {"method": "rev-vdW-DF2", "program": "VASP 6.6.1", "values": {"volume": 12.38, "a": 7.912}}, {"method": "revPBE+D3", "program": "our DFT code", "values": {"volume": 12.36, "a": 7.908}, "vCPU_hours": 0.047, "longest_run": "Our DFT code, revPBE+D3 single point (10 atoms, 4×4×4 k-mesh, spin-polarised): 6 s on 4 vCPUs (Intel Xeon)"}, {"method": "rVV10", "program": "VASP 6.6.1", "values": {"volume": 12.73, "a": 7.985}}, {"method": "vdW-DF-cx", "program": "VASP 6.6.1", "values": {"volume": 12.24, "a": 7.882}}, {"method": "vdW-DF2", "program": "VASP 6.6.1", "values": {"volume": 13.2, "a": 8.082}}, {"method": "vdW-DF3-opt2", "program": "VASP 6.6.1", "values": {"volume": 12.33, "a": 7.9}}], "meta-GGAs": [{"method": "LAK", "program": "VASP 6.6.1", "values": {"volume": 12.64, "a": 7.967}}, {"method": "MS2", "program": "VASP 6.6.1", "values": {"volume": 12.31, "a": 7.896}}, {"method": "revTPSS", "program": "VASP 6.6.1", "values": {"volume": 12.4, "a": 7.915}}, {"method": "r²SCAN", "program": "our DFT code", "values": {"volume": 12.35, "a": 7.905}, "vCPU_hours": 0.048, "longest_run": "Our DFT code, r²SCAN single point (10 atoms, 4×4×4 k-mesh, spin-polarised): 6 s on 4 vCPUs (Intel Xeon)"}, {"method": "r²SCAN", "program": "VASP 6.6.1", "values": {"volume": 12.35, "a": 7.905}}, {"method": "r²SCAN", "program": "ABINIT 10.8.3", "values": {"volume": 12.43, "a": 7.923}}, {"method": "r²SCAN+D3", "program": "our DFT code", "values": {"volume": 12.23, "a": 7.88}, "vCPU_hours": 0.051, "longest_run": "Our DFT code, r²SCAN+D3 relaxation (10 atoms, 4×4×4 k-mesh, 5 steps): 7 s on 4 vCPUs (Intel Xeon)"}, {"method": "r²SCAN+D4", "program": "our DFT code", "values": {"volume": 12.28, "a": 7.889}, "vCPU_hours": 0.051, "longest_run": "Our DFT code, r²SCAN+D4 single point (10 atoms, 4×4×4 k-mesh, spin-polarised): 7 s on 4 vCPUs (Intel Xeon)"}, {"method": "r²SCAN+rVV10", "program": "our DFT code", "values": {"volume": 12.25, "a": 7.884}, "vCPU_hours": 0.053, "longest_run": "Our DFT code, r²SCAN+rVV10 single point with band energies (10 atoms, 4×4×4 k-mesh, bands at 32 k-points): 9 s on 4 vCPUs (Intel Xeon)"}, {"method": "SCAN", "program": "VASP 6.6.1", "values": {"volume": 12.28, "a": 7.891}}], "hybrid functionals": [{"method": "B3LYP", "program": "our DFT code", "values": {"volume": 12.56, "a": 7.95}, "vCPU_hours": 0.21, "longest_run": "Our DFT code, B3LYP relaxation (10 atoms, 4×4×4 k-mesh, 5 steps): 25 s on 16 vCPUs (Intel Xeon)"}, {"method": "HSE06", "program": "our DFT code", "values": {"volume": 12.21, "a": 7.875}, "vCPU_hours": 0.16, "longest_run": "Our DFT code, HSE06 relaxation (10 atoms, 4×4×4 k-mesh, 5 steps): 15 s on 16 vCPUs (AMD EPYC)"}, {"method": "HSE06", "program": "VASP 6.6.1", "values": {"volume": 12.22, "a": 7.876}}, {"method": "HSE06+D3", "program": "our DFT code", "values": {"volume": 11.89, "a": 7.806}, "vCPU_hours": 0.16, "longest_run": "Our DFT code, HSE06+D3 relaxation (10 atoms, 4×4×4 k-mesh, 4 steps): 15 s on 16 vCPUs (AMD EPYC)"}, {"method": "HSEsol", "program": "our DFT code", "values": {"volume": 11.93, "a": 7.814}, "vCPU_hours": 0.2, "longest_run": "Our DFT code, HSEsol relaxation (10 atoms, 4×4×4 k-mesh, 4 steps): 24 s on 16 vCPUs (AMD EPYC)"}, {"method": "PBE0", "program": "our DFT code", "values": {"volume": 12.2, "a": 7.873}, "vCPU_hours": 0.19, "longest_run": "Our DFT code, PBE0 relaxation (10 atoms, 4×4×4 k-mesh, 4 steps): 21 s on 16 vCPUs (AMD EPYC)"}, {"method": "r²SCAN0", "program": "our DFT code", "values": {"volume": 12.1, "a": 7.851}, "vCPU_hours": 0.16, "longest_run": "Our DFT code, r²SCAN0 relaxation (10 atoms, 4×4×4 k-mesh, 5 steps): 17 s on 16 vCPUs (AMD EPYC)"}, {"method": "r²SCANh", "program": "our DFT code", "values": {"volume": 12.24, "a": 7.881}, "vCPU_hours": 0.16, "longest_run": "Our DFT code, r²SCANh relaxation (10 atoms, 4×4×4 k-mesh, 4 steps): 14 s on 16 vCPUs (AMD EPYC)"}]}, "without_a_value": [{"methods": ["r²SCAN-L in VASP"], "why": "Our set-up doesn't run it."}, {"methods": ["OFR2 in VASP"], "why": "Our set-up doesn't run it."}], "notes_on_the_results": {"notes": ["The starting structure is a guess, made by putting Sr on some of the Ba sites of a supercell of BaTiO3, with 10 atoms in the primitive cell."]}}